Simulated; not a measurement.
{"series": "Selective deposition: each precursor on a layer of Si(nPr)(OMe)₃ [trimethoxy(propyl)silane] on bare Co(0001)", "what_changes": "the precursor", "about": "These values are gathered from the members' own records, and the series may have further members that aren't given here. A pair of members is compared in the methods that have both. The methods disagree on it if two put it in opposite orders, each by more than any stated margin, and it's otherwise too close to tell if one is within that margin. Signs are counted likewise. A percentage is null where the mean size is within the margin. Agreement between methods doesn't show that they're right.", "quantities": [{"quantity": "the whole precursor's adsorption energy on the full layer, in eV", "methods_and_checks": ["Plane-wave PAW DFT on slabs in the DFT code. Learned potentials proposed the structures, r²SCAN+rVV10 converged them, and any other method is a single point on those. Energies have no zero-point terms. Each member has the fastest of its searched reactions, by transition-state theory at 250 °C and 10 Pa, so the sort can change along the series. A product can fall back until its by-product leaves, or until a further step uses it up, which is assumed to take a second. An H atom that splits off an arriving molecule on a metal is assumed not to return. The layer is one packing in a small periodic cell, on an ideal slab, and a missing molecule repeats in every cell. A real layer has a range of gaps, and boundaries and dirt, and can spread aside to make room. A co-reactant can also change it, as by hydrolysing a silane's remaining ligands. So these numbers don't say whether a real film grows. No barrier in a layer has been checked against a measurement. Forty cases on layers were searched again, from another seed and with twice the effort. In r²SCAN+rVV10, 76 bound states moved by 0.06 eV on average (5% of the binding), and three were lower by 0.2 to 0.9 eV. 126 reactions' tops moved by 0.15 eV (13% of their mean distance from the gas's level): 12 were lower by 0.2 to 1.3 eV, and 14 higher by 0.2 to 1.0. So the fastest rate at 250 °C moved over a hundredfold on 17 of 75 faces. Both searches share their potentials and their rules for sites, and can miss the same path. These are calculated steps on ideal slabs, and no forecast of whether or where a film grows, even where the methods agree. A rule that we built on such steps called 22 of 50 published cases of selective deposition rightly (44%), where always saying “no selectivity” gets 25."], "members": [{"member": "Hf(NMe₂)₄ [tetrakis(dimethylamido)hafnium]", "r²SCAN+rVV10": -1.07, "rev-vdW-DF2": -0.91, "optB88-vdW": -1.27}, {"member": "HfCl₄ [hafnium tetrachloride]", "r²SCAN+rVV10": -2.34, "rev-vdW-DF2": -2.14, "optB88-vdW": -2.51}, {"member": "MoCl₅ [molybdenum pentachloride]", "r²SCAN+rVV10": -5.01, "rev-vdW-DF2": -4.1, "optB88-vdW": -4.34}, {"member": "MoO₂Cl₂ [dichlorodioxomolybdenum]", "r²SCAN+rVV10": -3.0, "rev-vdW-DF2": -2.53, "optB88-vdW": -2.67}, {"member": "Ru(tmm)(CO)₃ [tricarbonyl(trimethylenemethane)ruthenium]", "note": "It binds more strongly beyond a barrier to its entry.", "r²SCAN+rVV10": -0.54, "rev-vdW-DF2": -0.45, "optB88-vdW": -0.67}]}, {"quantity": "the energy of the fastest reaction's top on the full layer, from the reactants, in eV", "methods_and_checks": ["Plane-wave PAW DFT on slabs in the DFT code. Learned potentials proposed the structures, r²SCAN+rVV10 converged them, and any other method is a single point on those. Energies have no zero-point terms. Each member has the fastest of its searched reactions, by transition-state theory at 250 °C and 10 Pa, so the sort can change along the series. A product can fall back until its by-product leaves, or until a further step uses it up, which is assumed to take a second. An H atom that splits off an arriving molecule on a metal is assumed not to return. The layer is one packing in a small periodic cell, on an ideal slab, and a missing molecule repeats in every cell. A real layer has a range of gaps, and boundaries and dirt, and can spread aside to make room. A co-reactant can also change it, as by hydrolysing a silane's remaining ligands. So these numbers don't say whether a real film grows. No barrier in a layer has been checked against a measurement. Forty cases on layers were searched again, from another seed and with twice the effort. In r²SCAN+rVV10, 76 bound states moved by 0.06 eV on average (5% of the binding), and three were lower by 0.2 to 0.9 eV. 126 reactions' tops moved by 0.15 eV (13% of their mean distance from the gas's level): 12 were lower by 0.2 to 1.3 eV, and 14 higher by 0.2 to 1.0. So the fastest rate at 250 °C moved over a hundredfold on 17 of 75 faces. Both searches share their potentials and their rules for sites, and can miss the same path. These are calculated steps on ideal slabs, and no forecast of whether or where a film grows, even where the methods agree. A rule that we built on such steps called 22 of 50 published cases of selective deposition rightly (44%), where always saying “no selectivity” gets 25."], "members": [{"member": "Hf(NMe₂)₄ [tetrakis(dimethylamido)hafnium]", "note": "Hf(NMe₂)₄ → C₈H₂₃HfN₄* + H*, by C–H scission.", "r²SCAN+rVV10": -0.1, "rev-vdW-DF2": 0.01, "optB88-vdW": -0.25}, {"member": "HfCl₄ [hafnium tetrachloride]", "note": "HfCl₄ → HfCl₃* + Cl*. It rises to its products."}, {"member": "MoCl₅ [molybdenum pentachloride]", "note": "MoCl₅ → MoCl₄* + Cl*.", "r²SCAN+rVV10": -4.38, "rev-vdW-DF2": -3.51, "optB88-vdW": -3.58}, {"member": "MoO₂Cl₂ [dichlorodioxomolybdenum]", "note": "MoO₂Cl₂ → its products* (Mo–Cl parted). It's taken to have no barrier, which DFT didn't test."}, {"member": "Ru(tmm)(CO)₃ [tricarbonyl(trimethylenemethane)ruthenium]", "note": "Ru(tmm)(CO)₃ → Ru(tmm)(CO)₂* + CO*. Its top is a constrained structure, and no saddle. Somewhere on its path inhibitors have moved across the face, with no barrier calculated for that.", "r²SCAN+rVV10": -2.02, "rev-vdW-DF2": -2.22, "optB88-vdW": -2.34}]}, {"quantity": "the whole precursor's adsorption energy on the layer with one molecule missing, in eV", "methods_and_checks": ["Plane-wave PAW DFT on slabs in the DFT code. Learned potentials proposed the structures, r²SCAN+rVV10 converged them, and any other method is a single point on those. Energies have no zero-point terms. Each member has the fastest of its searched reactions, by transition-state theory at 250 °C and 10 Pa, so the sort can change along the series. A product can fall back until its by-product leaves, or until a further step uses it up, which is assumed to take a second. An H atom that splits off an arriving molecule on a metal is assumed not to return. The layer is one packing in a small periodic cell, on an ideal slab, and a missing molecule repeats in every cell. A real layer has a range of gaps, and boundaries and dirt, and can spread aside to make room. A co-reactant can also change it, as by hydrolysing a silane's remaining ligands. So these numbers don't say whether a real film grows. No barrier in a layer has been checked against a measurement. Forty cases on layers were searched again, from another seed and with twice the effort. In r²SCAN+rVV10, 76 bound states moved by 0.06 eV on average (5% of the binding), and three were lower by 0.2 to 0.9 eV. 126 reactions' tops moved by 0.15 eV (13% of their mean distance from the gas's level): 12 were lower by 0.2 to 1.3 eV, and 14 higher by 0.2 to 1.0. So the fastest rate at 250 °C moved over a hundredfold on 17 of 75 faces. Both searches share their potentials and their rules for sites, and can miss the same path. These are calculated steps on ideal slabs, and no forecast of whether or where a film grows, even where the methods agree. A rule that we built on such steps called 22 of 50 published cases of selective deposition rightly (44%), where always saying “no selectivity” gets 25."], "members": [{"member": "Hf(NMe₂)₄ [tetrakis(dimethylamido)hafnium]", "r²SCAN+rVV10": -2.38, "rev-vdW-DF2": -2.01, "optB88-vdW": -2.31}, {"member": "HfCl₄ [hafnium tetrachloride]", "r²SCAN+rVV10": -2.35, "rev-vdW-DF2": -2.11, "optB88-vdW": -2.2}, {"member": "MoCl₅ [molybdenum pentachloride]", "r²SCAN+rVV10": -4.92, "rev-vdW-DF2": -4.26, "optB88-vdW": -4.27}, {"member": "MoO₂Cl₂ [dichlorodioxomolybdenum]", "r²SCAN+rVV10": -2.88, "rev-vdW-DF2": -2.34, "optB88-vdW": -2.4}, {"member": "Ru(tmm)(CO)₃ [tricarbonyl(trimethylenemethane)ruthenium]", "r²SCAN+rVV10": -2.69, "rev-vdW-DF2": -2.46, "optB88-vdW": -2.2}]}, {"quantity": "the energy of the fastest reaction's top on the layer with one molecule missing, from the reactants, in eV", "methods_and_checks": ["Plane-wave PAW DFT on slabs in the DFT code. Learned potentials proposed the structures, r²SCAN+rVV10 converged them, and any other method is a single point on those. Energies have no zero-point terms. Each member has the fastest of its searched reactions, by transition-state theory at 250 °C and 10 Pa, so the sort can change along the series. A product can fall back until its by-product leaves, or until a further step uses it up, which is assumed to take a second. An H atom that splits off an arriving molecule on a metal is assumed not to return. The layer is one packing in a small periodic cell, on an ideal slab, and a missing molecule repeats in every cell. A real layer has a range of gaps, and boundaries and dirt, and can spread aside to make room. A co-reactant can also change it, as by hydrolysing a silane's remaining ligands. So these numbers don't say whether a real film grows. No barrier in a layer has been checked against a measurement. Forty cases on layers were searched again, from another seed and with twice the effort. In r²SCAN+rVV10, 76 bound states moved by 0.06 eV on average (5% of the binding), and three were lower by 0.2 to 0.9 eV. 126 reactions' tops moved by 0.15 eV (13% of their mean distance from the gas's level): 12 were lower by 0.2 to 1.3 eV, and 14 higher by 0.2 to 1.0. So the fastest rate at 250 °C moved over a hundredfold on 17 of 75 faces. Both searches share their potentials and their rules for sites, and can miss the same path. These are calculated steps on ideal slabs, and no forecast of whether or where a film grows, even where the methods agree. A rule that we built on such steps called 22 of 50 published cases of selective deposition rightly (44%), where always saying “no selectivity” gets 25."], "members": [{"member": "HfCl₄ [hafnium tetrachloride]", "note": "[C₃H₉O₃Si]* + HfCl₄ → Cl* + [C₃H₉O₃Si]HfCl₃*, where the inhibitor's group is in square brackets. Its top is a constrained structure, and no saddle.", "r²SCAN+rVV10": -2.36, "rev-vdW-DF2": -2.13, "optB88-vdW": -2.2}, {"member": "MoCl₅ [molybdenum pentachloride]", "note": "[C₃H₉O₃Si]* + MoCl₅ → Cl* + [C₃H₉O₃Si]MoCl₄*, where the inhibitor's group is in square brackets, and the product has changes beyond this equation (2 more Cl parted from the Mo). It's taken to have no barrier, which DFT didn't test. Somewhere on its path other bonds changed too, or an inhibitor was pushed up."}, {"member": "MoO₂Cl₂ [dichlorodioxomolybdenum]", "note": "MoO₂Cl₂ → MoO₂Cl* + Cl*. It's taken to have no barrier, which DFT didn't test."}, {"member": "Ru(tmm)(CO)₃ [tricarbonyl(trimethylenemethane)ruthenium]", "note": "Ru(tmm)(CO)₃ → C₇H₅O₃Ru* + H*, by C–H scission. Somewhere on its path other bonds changed too, or an inhibitor was pushed up.", "r²SCAN+rVV10": -2.15, "rev-vdW-DF2": -2.21, "optB88-vdW": -2.08}]}]}